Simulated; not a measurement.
{"property": "how strain changes a point defect's energies", "host": "4H-SiC", "formula": "SiC", "defect": "As on a site of Si paired with Sc on a site of Si", "symbol": "As_Si–Sc_Si", "method": "Plane-wave PAW DFT, in a supercell of 400 sites with one k-point at Γ, Gaussian smearing of 0.01 eV and no symmetry, at 0 K and without vibrations, dispersion or spin–orbit coupling. Each charge starts from its own lowest site, structure and spin, which a search of many sites, rebonded shapes and random moves had found in r²SCAN and HSE06, without strain and with an older build. HSE06 relaxed the atoms to 0.005 eV/Å without strain, and to 0.01 at each strain of the series. DD-r²SCAN and r²SCAN each moved the atoms again, without strain. Each method has its own lattice and elastic constants, and its cutoff's middle is 390 eV in HSE06, 450 eV in DD-r²SCAN and 450 eV in r²SCAN. DD-r²SCAN is a dielectric-dependent global hybrid on r²SCAN, whose 15.1% of exact exchange is the inverse of r²SCAN's optical permittivity. G₀W₀ gives only the slope of the host's gap, on r²SCAN's orbitals and lattice and among 6×6×2 k-points. Each relaxed cell was searched for lower electronic states, with an open shell's net spin held. A strained one starts from the unstrained structure and magnetic order, so another form may come lower under strain. Dipoles come from the stress less the perfect supercell's, averaged over the defect's own symmetry. Charged formation energies have Kumagai and Oba's correction, with r²SCAN's static permittivity and its slope in the strain. Their dipoles take the band edge's own slope, in place of the program's estimated offset.", "known_error": "Against measurements, and as a share of their mean size, HSE06 missed the volumes of 12 dopants in Si, Ge, GaAs and diamond by 20% on average, the pressure shifts of 16 levels in Si, Ge, GaAs and InP by 19%, and the traceless dipoles of 6 defects in Si and diamond by 26%, with every clear sign right. Most of those levels' shifts are largely the band's own. No other host was checked, and so no oxide or nitride.", "definitions": "Strain and stress are positive in tension. The conventional cell's a lies along x and its b in the plane of x and y, and tensors are listed as xx, yy, zz, yz, xz and xy. The elastic dipole is minus the formation energy's slope in the strain, with the atoms' chemical potentials fixed. The relaxation volume is that energy's slope in the pressure, where 1 Å³ is 6.24 meV/GPa. It's the crystal's change of volume at a fixed number of sites. An atom's listed neighbours are only its nearest, and may leave out bonds that are over about a tenth longer. A charged defect's values depend on where its electrons go, and have the Fermi level tied to the valence band's top unless they name the conduction band. Where a strain splits either edge, dipoles and slopes take its mean, while the series takes the highest valence state and the lowest conduction one. Under biaxial strain the crystal is a film on the named plane with a free face, and under uniaxial stress a bar along the named direction with free sides, both by linear elasticity. Slopes are for the printed orientation under each equivalent plane or direction. The series takes at each sign the one that lowers the energy most, as if the defect could turn. Each charge is oriented and turned by itself, so the difference of two charges' printed slopes needn't be a level's. The values hold only for the printed form and its copies under the host's symmetry. Any form on an unlike site or along an unlike bond (basal instead of along c, or the reverse) wasn't strained, though it can lie close in energy and have slopes of the other sign.", "notes": [], "host_crystal": {"space_group": "P6_3mc", "a_b_c_Å": {"HSE06": [3.073, 3.073, 10.056], "DD-r²SCAN": [3.069, 3.069, 10.048], "r²SCAN": [3.078, 3.078, 10.077]}, "volume_per_atom_Å3": {"HSE06": 10.28, "DD-r²SCAN": 10.25, "r²SCAN": 10.33}, "bulk_modulus_GPa": {"HSE06": 233, "DD-r²SCAN": 235, "r²SCAN": 227}, "elastic_constants_in_HSE06_GPa": {"C11": 528, "C12": 115, "C13": 58, "C33": 577, "C44": 171, "C66": 207}, "band_gap_eV": {"HSE06": 3.15, "DD-r²SCAN": 3.51, "r²SCAN": 2.61}, "gap_under_pressure_meV_per_GPa": {"HSE06": 2.4, "DD-r²SCAN": 3.0, "r²SCAN": 2.2, "G₀W₀": 4.4}, "dipole_to_add_per_unit_charge_for_the_conduction_band_in_HSE06_eV": [-2.6, -2.6, 6.7, 0.0, 0.0, 0.0]}, "states": [{"charge": 1, "net_spin_μB": 1, "structure_in_HSE06": {"point_group_within_0.04_Å": "m", "in_words": "One Sc has 4 C at 2.09 to 2.18 Å and 3 Si at 2.97 to 2.99 Å, and lies 0.22 Å from a site of Si, which in the perfect crystal has 4 neighbours at a mean 1.88 Å. One As has 4 C at 1.88 to 1.94 Å, and lies on a site of Si, which in the perfect crystal has 4 neighbours at a mean 1.89 Å. The host's other largest moves are C by 0.40 Å. The largest moments, in μB, are 0.42 on C and 0.12 on Sc.", "nearest_atoms_Å": ["Sc -0.80 -0.46 -1.36", "As 0.80 0.46 1.36", "C -0.76 -0.44 0.82", "C 2.38 -0.43 0.72", "C 0.81 2.28 0.72", "C 0.82 0.47 3.30", "C 1.00 -1.41 -1.84", "C -0.72 1.57 -1.84", "C -2.60 -1.50 -1.90", "Si -2.33 -1.34 -3.75", "Si 0.86 -1.34 -3.68", "Si -0.73 1.42 -3.68"]}, "Bader_charges_and_volumes_in_HSE06": "Sc +1.79 e and 9.2 Å³; As +1.47 e and 11.0 Å³; the perfect host's C -2.87 e and 16.3 Å³; the perfect host's Si +2.87 e and 4.3 Å³", "elastic_dipole_eV": {"HSE06": [19.2, 19.5, 9.1, 0.5, 0.8, -0.3], "DD-r²SCAN": [19.5, 19.8, 9.1, 0.5, 0.8, -0.2], "r²SCAN": [19.2, 19.7, 9.1, 0.4, 0.7, -0.4]}, "relaxation_volume_Å3": {"HSE06": 10.9, "DD-r²SCAN": 11.0, "r²SCAN": 11.3}, "relaxation_volume_with_the_Fermi_level_at_the_conduction_band_Å3": {"HSE06": 11.3, "DD-r²SCAN": 11.5, "r²SCAN": 11.6}, "slopes_of_the_formation_energy": {"meV_per_%_of_biaxial_strain": {"(0 0 1)": {"HSE06": -368, "DD-r²SCAN": -376, "r²SCAN": -372}}, "meV_per_%_of_strain_under_uniaxial_stress": {"[1 0 0], [1 1 0]": {"HSE06": -144, "DD-r²SCAN": -148, "r²SCAN": -146}, "[0 1 0]": {"HSE06": -149, "DD-r²SCAN": -154, "r²SCAN": -155}}}}, {"charge": 0, "net_spin_μB": 0, "structure_in_HSE06": {"point_group_within_0.1_Å": "m", "in_words": "One Sc has 4 C at 2.09 to 2.17 Å and 3 Si at 3.00 to 3.01 Å, and lies 0.15 Å from a site of Si, which in the perfect crystal has 4 neighbours at a mean 1.88 Å. One As has 4 C at 1.87 to 1.94 Å, and lies on a site of Si, which in the perfect crystal has 4 neighbours at a mean 1.89 Å.", "nearest_atoms_Å": ["Sc -0.77 -0.45 -1.34", "As 0.77 0.45 1.34", "C -0.78 -0.45 0.83", "C 2.35 -0.45 0.68", "C 0.78 2.26 0.68", "C 0.79 0.46 3.27", "C -2.52 -1.45 -1.90", "C 0.98 -1.45 -1.90", "C -0.76 1.57 -1.90", "Si -2.35 -1.35 -3.72", "Si 0.82 -1.35 -3.72", "Si -0.76 1.39 -3.72"]}, "Bader_charges_and_volumes_in_HSE06": "Sc +1.80 e and 9.0 Å³; As +1.47 e and 11.0 Å³", "elastic_dipole_eV": {"HSE06": [19.0, 19.0, 12.4, 0.2, 0.3, 0.0], "DD-r²SCAN": [19.3, 19.3, 12.5, 0.2, 0.3, 0.0], "r²SCAN": [18.8, 18.8, 12.3, 0.1, 0.2, 0.0]}, "relaxation_volume_Å3": {"HSE06": 11.6, "DD-r²SCAN": 11.6, "r²SCAN": 11.7}, "slopes_of_the_formation_energy": {"meV_per_%_of_biaxial_strain": {"(0 0 1)": {"HSE06": -355, "DD-r²SCAN": -364, "r²SCAN": -354}}, "meV_per_%_of_strain_under_uniaxial_stress": {"[1 0 0], [1 1 0], [0 1 0]": {"HSE06": -140, "DD-r²SCAN": -145, "r²SCAN": -142}}}}], "levels": [{"transition": "(+1/0)", "above_the_valence_band_eV": {"HSE06": 0.24, "DD-r²SCAN": 0.41, "r²SCAN": 0.0}, "growth_of_its_distance_from_the_valence_band_meV_per_GPa": {"HSE06": 4, "DD-r²SCAN": 4, "r²SCAN": 3}, "growth_of_its_distance_from_the_conduction_band_meV_per_GPa": {"HSE06": -2, "DD-r²SCAN": -1, "r²SCAN": -1}}], "agreement_of_the_methods": "Each of the defect's volumes and slopes has 3 methods. Of the 8 that aren't close to zero, they agree on every sign, and their range is a median 3% of the largest size.", "series_in_HSE06": {"hydrostatic_pressure": {"volume_change_%": [-1.5, 0.0, 1.5], "pressure_GPa": [3.6, 0.0, -3.38], "band_gap_eV": [3.154, 3.146, 3.137], "charge_+1": {"change_in_formation_energy_meV": [240, 0, -236], "the_same_at_the_conduction_band_meV": [248, 0, -244], "mean_distance_from_Sc_to_its_4_nearest_C_Å": [2.114, 2.124, 2.135], "mean_distance_from_As_to_its_4_nearest_C_Å": [1.907, 1.917, 1.927]}, "charge_0": {"change_in_formation_energy_meV": [254, 0, -249], "mean_distance_from_Sc_to_its_4_nearest_C_Å": [2.102, 2.113, 2.123], "mean_distance_from_As_to_its_4_nearest_C_Å": [1.905, 1.914, 1.924]}, "(+1/0)_above_the_valence_band_eV": [0.255, 0.241, 0.227]}, "biaxial_strain_on_(0 0 1)": {"strain_%": [-2.0, -1.0, 0.0, 1.0, 2.0], "stress_GPa": [-13.71, -6.58, 0.0, 6.06, 11.62], "volume_change_per_unit_strain": 1.8, "band_gap_eV": [2.986, 3.073, 3.146, 3.145, 3.042], "rise_of_the_valence_top_beyond_its_mean_slope_meV": [14, 3, 0, 62, 158], "charge_+1": {"change_in_formation_energy_meV": [740, 370, 0, -309, -586], "the_same_at_the_conduction_band_meV": [580, 297, 0, -310, -690], "mean_distance_from_Sc_to_its_4_nearest_C_Å": [2.094, 2.109, 2.124, 2.14, 2.156], "mean_distance_from_As_to_its_4_nearest_C_Å": [1.891, 1.904, 1.917, 1.93, 1.943]}, "charge_0": {"change_in_formation_energy_meV": [697, 352, 0, -356, -714], "mean_distance_from_Sc_to_its_4_nearest_C_Å": [2.084, 2.098, 2.113, 2.128, 2.144], "mean_distance_from_As_to_its_4_nearest_C_Å": [1.889, 1.901, 1.914, 1.927, 1.94]}, "(+1/0)_above_the_valence_band_eV": [0.198, 0.223, 0.241, 0.193, 0.112]}, "uniaxial_stress_along_[1 0 0]_unless_another_is_named": {"strain_%": [-1.0, 0.0, 1.0], "stress_GPa": [-5.12, 0.0, 4.87], "volume_change_per_unit_strain": 0.71, "band_gap_eV": [3.04, 3.146, 3.068], "rise_of_the_valence_top_beyond_its_mean_slope_meV": [55, 0, 50], "charge_+1": {"direction": ["[1 0 0]", null, "[0 1 0]"], "change_in_formation_energy_meV": [191, 0, -104], "the_same_at_the_conduction_band_meV": [85, 0, -182], "mean_distance_from_Sc_to_its_4_nearest_C_Å": [2.118, 2.124, 2.13], "mean_distance_from_As_to_its_4_nearest_C_Å": [1.912, 1.917, 1.922]}, "charge_0": {"change_in_formation_energy_meV": [136, 0, -144], "mean_distance_from_Sc_to_its_4_nearest_C_Å": [2.107, 2.113, 2.119], "mean_distance_from_As_to_its_4_nearest_C_Å": [1.909, 1.914, 1.919]}, "(+1/0)_above_the_valence_band_eV": [0.186, 0.241, 0.201]}}, "run_times": ["HSE06 relaxation and search for lower states of the perfect supercell, in the DFT code (400 atoms): 36 s on one H200.", "HSE06 relaxation and search for lower states, in the DFT code, 2 runs (400 atoms): 37 to 38 s each on one H100.", "HSE06 relaxations and searches for lower states under strain of the perfect supercell, in the DFT code, 4 runs (400 atoms): 63 to 113 s each on one H200.", "HSE06 relaxations and searches for lower states under strain, in the DFT code, 2 runs (400 atoms): 226 to 250 s each on one H100.", "DD-r²SCAN relaxation and search for lower states of the perfect supercell, in the DFT code (400 atoms): 45 s on one H100.", "DD-r²SCAN relaxation and search for lower states, in the DFT code, 2 runs (400 atoms): 52 s each on one H100.", "r²SCAN relaxation and search for lower states of the perfect supercell, in the DFT code (400 atoms): 122 s on 16 vCPUs (AMD EPYC).", "r²SCAN relaxation and search for lower states, in the DFT code, 2 runs (400 atoms): 231 to 297 s each on 16 vCPUs (AMD EPYC 9755)."]}